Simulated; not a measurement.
{"formula": "EuY2Cu2Al7", "space_group": "R-3m", "property": "plasma frequency and Fermi velocity", "method": {"name": "r²SCAN", "program": "The DFT code and BoltzTraP2 26.3.1", "known_error": "In our tests on 28 metals, its plasma frequencies missed the measured ones by 13% in the median and were mostly too high, most of all in the magnets Fe and FeSn, at 1.7 and 2.6 times the measured."}, "notes": ["BoltzTraP2 interpolated the bands from 2574 irreducible k-points. The sums over the Fermi surface are at 300 K, without spin–orbit coupling, averaged over magnetic domains. The plasma frequency is Drude's, unscreened. All electrons are taken to have one mean free path λ, which isn't calculated. Correlations that make electrons heavier are left out.", "These are the figures of the magnetic order that is given, and can change much with that order.", "The remaining notes are on the crystal's structure and ground state.", "r²SCAN puts Eu's filled 4f levels too high, which narrows the gap of a compound of divalent Eu or closes it, and its volume can be 5% too small.", "r²SCAN can choose the wrong magnetic order in a metal."], "values": {"plasma_frequency_eV": 3.18, "rms_fermi_velocity_1e5_m_per_s": 3.74, "resistivity_times_mean_free_path_1e-16_ohm_m2": 19.7, "lowest_plasma_frequency_eV": 2.49, "highest_plasma_frequency_eV": 3.47, "resistivity_times_mean_free_path_along_best_axis_1e-16_ohm_m2": 16.5, "resistivity_times_mean_free_path_along_worst_axis_1e-16_ohm_m2": 31.6}, "structure": {"cell": {"a": 5.528, "c": 25.426}, "sites": [["Eu", "3a", 0, 0, 0], ["Y", "6c", 0, 0, 0.142], ["Cu", "6c", 0, 0, 0.3352], ["Al", "3b", 0, 0, 0.5], ["Al", "18h", 0.1637, 0.8363, 0.2546]], "relaxed_in": "r²SCAN", "starting_structure": "a guess, made by putting other elements into another crystal's structure, and relaxing or resizing it with learned potentials"}, "ground_state": {"method": "r²SCAN", "program": "dft", "energy_above_hull_meV_per_atom": 0, "magnetic_order": "antiferromagnetic"}, "notes_on_the_results": {"notes": ["The plasma frequency is 3.47 eV in the ab plane and 2.49 along c, with a root mean square of 3.18. On their own k-mesh, these sums have 0.52 states per eV and atom at the Fermi level.", "The resistivity times λ is 16.5 × 10⁻¹⁶ Ω m² in the ab plane and 31.6 along c, with a harmonic mean of 19.7."]}, "run_times": {"this_property": ["r²SCAN single point with band energies, 17 runs (24 atoms, 250 k-points, spin-polarised): from 61 s (bands at 52 k-points) to 4.2 min (bands at 332 k-points) on 16 vCPUs (Intel Xeon), summing to 37 min.", "BoltzTraP2, band interpolation and Boltzmann transport, 5 runs (24 atoms, 30 bands): from 3 s (52 irreducible k-points) to 34 s (2,574 irreducible k-points) on 4 vCPUs (Intel Xeon), summing to 55 s.", "Together these used 9.9 vCPU-hours."]}}